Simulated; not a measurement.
{"material": "Pm-3n Cr₃Si(100) on I4/mmm Ba₂ZrS₄(001)", "family": "metals on semiconductors and insulators", "design": {"substrate": "Ba2ZrS4", "film": "Cr3Si", "fit": 1}, "method": "One abrupt interface between two stoichiometric slabs in vacuum, at 0 K, with the film strained to the substrate. Indices are on the axes of each space group's standard setting. Each crystal was relaxed beforehand in r²SCAN+rVV10 in VASP. The learned potential PET-MAD ranked its faces and endings, and with D3 chose the arrangement, and but for magnetic metals and some other magnets set the film's thinning and inner displacements and each slab's far face, which DFT holds as they are. r²SCAN+rVV10 in our DFT code (PAW, 480 eV, dipole correction) relaxed up to 6 Å on each side of the interface, and the same atoms of each slab alone, for up to three pairs of endings. The values are those of the pair with the highest work of separation less the cost of its two cuts, which is the potential's less what the bare slabs gain in DFT. Band edges are those of the unstrained bulk crystals in HSE06, plus any spin–orbit shift from r²SCAN in VASP, lined up by the atoms' potentials in each slab's middle, and followed to the interface along any field there.", "check_against_measurements": {"summary": "The barriers were compared with published measurements on 249 pairs, whatever face was measured and with a pair's two barriers related by its measured gap, and were 0.45 eV off for electrons and 0.53 for holes (root mean square), with the largest misses on wide gaps. Their differences between two substrates under one metal beat predicting none, though for electrons only narrowly without the gaps of over 5 eV, but those between two metals on one substrate didn't: they were 0.44 eV off against 0.38, though 70% of those measured at 0.2 eV or more had the right sign. The works were compared with those of 62 pairs, mostly from liquid drops on ceramics or glass and then raised by 28% (the median by which the solid metals' calculated surface energies exceed their liquids' measured surface tensions), and were 0.76 J/m² too high on average, most of all on nitrides, SiC and diamond, and their differences were worse than predicting none (1.04 against 0.54 J/m²). The dipole is unchecked. Where two metals' barriers were calculated to differ by 0.65 eV or more, the measured difference was typically a third of that, so a ranking of metals is the calculation's, and may not hold in real contacts. The 25 electron barriers that were calculated at 0.6 eV or less, with 1.5 eV or more for holes, were 0.5 eV too low on average. About a fifth of the library was added after this comparison: most of its magnets, ordered alloys and semimetals, every crystal of over 24 atoms, and those with Pr, Nd or a noble gas. Eleven electron barriers with those metals, seven of them Cr's, were then 0.77 eV off, or 0.43 without Cr on BN, which was 2.2 eV too low. Three more were stopped unfinished.", "properties": {"electron barrier": {"bar": "missed, with an error in a change of substrate of 0.63 eV, against a bar of 0.40 and 1.31 for predicting no change", "least_change_taken_as_resolved": "0.65 eV"}, "hole barrier": {"bar": "missed, with an error in a change of substrate of 0.80 eV, against a bar of 0.40 and 1.71 for predicting no change", "least_change_taken_as_resolved": "0.8 eV"}}, "failed": {"a barrier's change between two metals on one substrate": "an error of 0.44 eV, against a bar of 0.40 and 0.38 for predicting no change", "work of separation": "an error in a change of 1.04 J/m², against a bar of 0.45 and 0.54 for predicting no change"}}, "known_limit": "Against measurements of liquid metals on crystals with a gap, this method's works of separation did worse than predicting no change. They are those of ideal, clean faces, and can be many times the measured ones, above all on diamond, SiC and nitrides. Our DFT code often warns that a k-mesh, which is shifted off Γ, lacks the crystal's symmetry. For 107 bulk crystals with that warning, the HSE06 gaps were within 0.1 eV of VASP's. Its effect on the slabs is untested.", "warnings": ["Nothing tests how far the two crystals would react in time, or whether this interface could be grown. Other faces, endings or oxygen contents can give very different values."], "caution": "Some of these results are doubtful; see the notes after them.", "substrate": {"formula": "Ba2ZrS4", "space_group": "I4/mmm", "lattice_lengths_A": [4.958, 4.958, 15.764], "face": "(001)", "cells_in_the_ending": 1, "outer_planes_before_relaxing": "S, Ba at 0.3 Å, ZrS₂ at 2.6 Å", "on_the_relaxed_bare_face": "each element's outermost atom lies at a depth of 0.0 Å for S, 0.4 Å for Ba and 2.5 Å for Zr", "hse06_gap_eV": 1.36, "r2scan_rvv10_gap_without_spin_orbit_coupling_eV": 0.9, "spin_orbit_coupling_included": true, "bare_ionisation_energy_eV": 4.92, "bare_electron_affinity_eV": 3.56}, "film": {"formula": "Cr3Si", "space_group": "Pm-3n", "lattice_lengths_A": [4.466, 4.466, 4.466], "face": "(100)", "cells_in_the_ending": 1, "outer_planes_before_relaxing": "Cr, Cr₂Si at 1.1 Å, Cr at 2.2 Å", "on_the_relaxed_bare_face": "each element's outermost atom lies at a depth of 0.0 Å for Cr and 0.8 Å for Si", "note": "The lattice lengths are the unstrained crystal's, and the bare levels the strained film's.", "bare_work_function_eV": 4.11}, "fit": "5 cells of Cr₃Si(100) on 4 of Ba₂ZrS₄(001), with [02-1] along [010], in 98.3 Å² and 204 atoms; the film is strained by −0.7% and −0.7% in the plane and +0.4% along its normal", "values": {"electron_barrier_eV": -1.06, "hole_barrier_eV": 2.42, "work_of_separation_J_per_m2": 1.5, "shortest_distance_across_A": 2.32, "interface_dipole_eV": 1.61}, "standard_errors": {"work_of_separation_J_per_m2": 0.08, "electron_barrier_eV": 1.07, "hole_barrier_eV": 1.07, "interface_dipole_eV": 1.08, "shortest_distance_across_A": 0.06}, "definitions": {"electron_barrier_eV": "The substrate's conduction edge less the Fermi level.", "hole_barrier_eV": "The Fermi level less the substrate's valence edge.", "work_of_separation_J_per_m2": "The energy to part the interface into two relaxed slabs, with the film still strained.", "shortest_distance_across_A": "The shortest distance between an atom of the substrate and one of the film.", "interface_dipole_eV": "How far joining raises the film's levels against the substrate's, from where a common vacuum level puts them.", "standard_errors": "Rough allowances for tied endings, a field in a slab, charge in r²SCAN's bands or a semimetal's gap on the k-mesh. They aren't statistical, and leave out the method's own error."}, "search": ["the learned potential PET-MAD, with D3's dispersion, relaxed 32 placings of 2 pairs of endings, and has a work of separation of 1.55 J/m² for this one", "Ba₂ZrS₄ ends, before relaxing and in one cell of its face, in S, Ba at 0.3 Å, ZrS₂ at 2.6 Å", "Cr₃Si ends, before relaxing and in one cell of its face, in Cr, Cr₂Si at 1.1 Å, Cr at 2.2 Å"], "other_endings": ["in the same DFT with Cr₃Si ending in Cr₂Si, Cr at 1.1 Å, Cr₂Si at 2.2 Å, which ranks 0.22 J/m² behind: electron barrier −0.75 eV, hole barrier 2.11 eV, dipole +2.02 eV and work of separation 1.33 J/m², with a bare work function of 4.83 eV for Cr₃Si and Si–S nearest across (its joined cell's furthest atom, of S, moved 0.53 Å; less sure, for charge in r²SCAN's own bands and a negative barrier)", "another pair of endings ties with the first, in this ranking or in the potential's alone, so its values could have come first"], "bonding": "shortest distance across 2.32 Å (Cr–S, the film's atom first); contacts within 1.17 times their covalent radii and 0.7 Å of both atoms' shortest: Cr–S 10.2 per nm² at 2.32–2.45 Å, Cr–Ba 4.1 per nm² at 3.05–3.83 Å, Si–Ba 2.0 per nm² at 3.66 Å", "structure": {"cell_A": [[9.917, 0.0, 0.0], [0.0, 9.917, 0.0], [0.0, 0.0, 50.4]], "symbols": "S Ba Zr S S Ba S S Ba Zr S S Ba S S Ba Zr S S Ba S S Ba Zr S S Ba S S Ba Zr S S Ba S S Ba Zr S S Ba S S Ba Zr S S Ba S S Ba Zr S S Ba S S Ba Zr S S Ba S S Ba Zr S S Ba S S Ba Zr S S Ba S S Ba Zr S S Ba S Cr Cr Si Cr Cr Cr Si Cr Cr Cr Si Cr Cr Cr Si Cr Cr Cr Si Cr Cr Cr Si Cr Cr Cr Si Cr Cr Cr Si Cr Cr Cr Si Cr Cr Cr Si Cr Cr Cr Si Cr Cr Cr Si Cr Cr Cr Si Cr Cr Cr Si Cr Cr Cr Si Cr Cr Cr Si Cr Cr Cr Si Cr Cr Cr Si Cr Cr Cr Si Cr Cr Cr Si Cr Cr Cr Si Cr Cr Cr Si Cr Cr Cr Si Cr Cr Cr Si Cr Cr Cr Si Cr Cr Cr Si Cr Cr Cr Si Cr Cr Cr Si Cr Cr Cr Si Cr Cr Cr Si Cr", "substrate_atoms": 84, "positions_from_the_learned_potential_A": [[4.95, 4.95, 7.56], [2.49, 2.48, 8.0], [4.96, 4.96, 10.1], [2.48, 4.96, 10.13], [4.96, 2.48, 10.13], [2.48, 2.48, 12.37], [0.0, 0.0, 12.71], [2.48, 2.48, 15.44], [0.0, 0.0, 15.78], [2.48, 2.48, 18.02], [4.96, 2.48, 18.02], [2.48, 4.96, 18.02], [4.96, 4.96, 20.25], [2.48, 2.48, 20.6], [4.96, 4.96, 23.32], [2.48, 2.48, 23.66], [0.03, 0.01, 25.73], [2.47, 9.89, 26.02], [0.0, 2.48, 26.24], [2.78, 2.38, 28.14], [0.91, 0.49, 29.6], [4.95, 9.91, 7.56], [2.49, 7.44, 8.0], [4.96, 9.91, 10.1], [2.48, 9.91, 10.13], [4.96, 7.44, 10.13], [2.48, 7.44, 12.37], [0.0, 4.96, 12.71], [2.48, 7.44, 15.44], [0.0, 4.96, 15.78], [2.48, 7.44, 18.02], [4.96, 7.44, 18.02], [2.48, 9.92, 18.02], [4.96, 9.92, 20.25], [2.48, 7.44, 20.6], [4.96, 9.92, 23.32], [2.48, 7.44, 23.66], [9.89, 4.95, 25.73], [2.41, 4.94, 25.97], [0.0, 7.44, 26.3], [2.75, 7.34, 28.06], [9.07, 4.5, 29.59], [9.91, 4.95, 7.56], [7.44, 2.48, 8.0], [0.0, 4.96, 10.1], [7.44, 4.96, 10.13], [0.01, 2.48, 10.13], [7.44, 2.48, 12.37], [4.96, 0.0, 12.71], [7.44, 2.48, 15.44], [4.96, 0.0, 15.78], [7.44, 2.48, 18.02], [9.92, 2.48, 18.02], [7.44, 4.96, 18.02], [9.92, 4.96, 20.25], [7.44, 2.48, 20.6], [9.92, 4.96, 23.32], [7.44, 2.48, 23.66], [4.99, 0.01, 25.84], [7.51, 0.01, 25.98], [4.96, 2.48, 25.79], [7.15, 2.6, 28.14], [5.16, 0.09, 28.42], [9.91, 9.91, 7.56], [7.44, 7.44, 8.0], [0.0, 9.91, 10.1], [7.44, 9.91, 10.13], [0.01, 7.44, 10.13], [7.44, 7.44, 12.37], [4.96, 4.96, 12.71], [7.44, 7.44, 15.44], [4.96, 4.96, 15.78], [7.44, 7.44, 18.02], [9.92, 7.44, 18.02], [7.44, 9.92, 18.02], [9.92, 9.92, 20.25], [7.44, 7.44, 20.6], [9.92, 9.92, 23.32], [7.44, 7.44, 23.66], [4.93, 4.95, 25.84], [7.45, 4.99, 26.01], [4.95, 7.44, 25.84], [7.15, 7.51, 28.06], [4.78, 4.88, 28.42], [9.42, 8.49, 42.6], [0.55, 6.4, 42.6], [1.02, 0.51, 42.84], [2.01, 8.44, 41.82], [0.05, 0.02, 40.54], [7.93, 8.92, 40.54], [0.03, 7.45, 40.5], [2.01, 8.44, 39.46], [9.44, 8.45, 38.31], [0.52, 6.45, 38.31], [1.02, 0.51, 38.31], [2.01, 8.44, 37.2], [0.03, 0.01, 36.08], [7.96, 8.93, 36.08], [0.03, 7.45, 36.08], [2.0, 8.45, 35.01], [9.45, 8.43, 33.85], [0.52, 6.46, 33.85], [1.01, 0.52, 33.83], [1.99, 8.46, 32.72], [9.85, 9.91, 31.66], [7.93, 8.91, 31.67], [0.03, 7.45, 31.57], [1.94, 8.55, 30.7], [1.49, 4.52, 42.6], [2.53, 2.43, 42.6], [3.0, 6.46, 42.84], [3.99, 4.47, 41.82], [2.03, 5.97, 40.54], [0.0, 4.96, 40.54], [2.01, 3.48, 40.5], [3.99, 4.47, 39.46], [1.51, 4.48, 38.31], [2.51, 2.48, 38.31], [3.0, 6.46, 38.31], [3.99, 4.47, 37.2], [2.01, 5.96, 36.08], [0.02, 4.97, 36.08], [2.01, 3.48, 36.08], [4.0, 4.47, 34.99], [1.53, 4.46, 33.84], [2.5, 2.5, 33.83], [3.0, 6.46, 33.87], [4.01, 4.48, 32.71], [2.04, 5.99, 31.67], [0.11, 4.99, 31.66], [2.06, 3.52, 31.51], [4.04, 4.63, 30.56], [5.45, 6.5, 42.6], [6.5, 4.42, 42.6], [6.97, 8.44, 42.84], [7.96, 6.46, 41.82], [6.0, 7.96, 40.54], [3.97, 6.94, 40.54], [5.98, 5.46, 40.5], [7.96, 6.46, 39.46], [5.48, 6.46, 38.31], [6.47, 4.47, 38.31], [6.97, 8.44, 38.31], [7.96, 6.46, 37.2], [5.98, 7.94, 36.08], [3.99, 6.95, 36.08], [5.98, 5.46, 36.08], [7.96, 6.45, 35.01], [5.49, 6.45, 33.85], [6.48, 4.48, 33.85], [6.97, 8.43, 33.87], [7.97, 6.44, 32.72], [5.98, 7.95, 31.66], [3.98, 6.94, 31.66], [5.99, 5.48, 31.59], [8.04, 6.35, 30.7], [7.44, 2.54, 42.6], [8.48, 0.45, 42.6], [8.95, 4.47, 42.84], [0.03, 2.49, 41.82], [7.98, 3.99, 40.54], [5.95, 2.97, 40.54], [7.96, 1.5, 40.5], [0.03, 2.49, 39.46], [7.46, 2.5, 38.31], [8.46, 0.5, 38.31], [8.95, 4.47, 38.31], [0.03, 2.49, 37.2], [7.96, 3.98, 36.08], [5.97, 2.98, 36.08], [7.96, 1.5, 36.08], [0.03, 2.49, 34.99], [7.47, 2.47, 33.83], [8.44, 0.51, 33.84], [8.96, 4.46, 33.83], [0.02, 2.49, 32.68], [7.9, 3.92, 31.63], [5.98, 2.99, 31.7], [7.9, 1.46, 31.51], [0.02, 2.49, 30.63], [3.47, 0.55, 42.6], [4.51, 8.38, 42.6], [4.98, 2.49, 42.84], [5.98, 0.51, 41.82], [4.02, 2.0, 40.54], [1.98, 0.99, 40.54], [3.99, 9.43, 40.5], [5.98, 0.51, 39.46], [3.49, 0.51, 38.31], [4.49, 8.43, 38.31], [4.98, 2.49, 38.31], [5.98, 0.51, 37.2], [3.99, 1.99, 36.08], [2.01, 1.0, 36.08], [3.99, 9.43, 36.08], [5.97, 0.5, 34.99], [3.49, 0.5, 33.85], [4.48, 8.45, 33.86], [4.99, 2.49, 33.88], [5.96, 0.5, 32.71], [3.99, 1.99, 31.7], [2.07, 1.06, 31.63], [3.98, 9.42, 31.59], [5.93, 0.34, 30.56]], "relaxed_positions_A": [[4.95, 4.95, 7.56], [2.49, 2.48, 8.0], [4.96, 4.96, 10.1], [2.48, 4.96, 10.13], [4.96, 2.48, 10.13], [2.48, 2.48, 12.37], [0.0, 0.0, 12.71], [2.48, 2.48, 15.44], [0.0, 0.0, 15.78], [2.48, 2.48, 18.02], [4.96, 2.48, 18.02], [2.48, 4.96, 18.02], [4.96, 4.96, 20.25], [2.48, 2.48, 20.6], [4.96, 4.96, 23.32], [2.48, 2.48, 23.66], [0.02, 0.01, 25.73], [2.47, 9.9, 25.97], [0.0, 2.48, 26.24], [2.79, 2.38, 28.1], [0.94, 0.43, 29.65], [4.95, 9.91, 7.56], [2.49, 7.44, 8.0], [4.96, 9.91, 10.1], [2.48, 9.91, 10.13], [4.96, 7.44, 10.13], [2.48, 7.44, 12.37], [0.0, 4.96, 12.71], [2.48, 7.44, 15.44], [0.0, 4.96, 15.78], [2.48, 7.44, 18.02], [4.96, 7.44, 18.02], [2.48, 9.92, 18.02], [4.96, 9.92, 20.25], [2.48, 7.44, 20.6], [4.96, 9.92, 23.32], [2.48, 7.44, 23.66], [9.9, 4.95, 25.73], [2.42, 4.95, 25.96], [0.0, 7.44, 26.35], [2.77, 7.37, 28.01], [9.01, 4.53, 29.64], [9.91, 4.95, 7.56], [7.44, 2.48, 8.0], [0.0, 4.96, 10.1], [7.44, 4.96, 10.13], [0.01, 2.48, 10.13], [7.44, 2.48, 12.37], [4.96, 0.0, 12.71], [7.44, 2.48, 15.44], [4.96, 0.0, 15.78], [7.44, 2.48, 18.02], [9.92, 2.48, 18.02], [7.44, 4.96, 18.02], [9.92, 4.96, 20.25], [7.44, 2.48, 20.6], [9.92, 4.96, 23.32], [7.44, 2.48, 23.66], [4.98, 0.01, 25.83], [7.5, 0.01, 25.96], [4.96, 2.48, 25.76], [7.14, 2.59, 28.1], [5.1, 0.07, 28.43], [9.91, 9.91, 7.56], [7.44, 7.44, 8.0], [0.0, 9.91, 10.1], [7.44, 9.91, 10.13], [0.01, 7.44, 10.13], [7.44, 7.44, 12.37], [4.96, 4.96, 12.71], [7.44, 7.44, 15.44], [4.96, 4.96, 15.78], [7.44, 7.44, 18.02], [9.92, 7.44, 18.02], [7.44, 9.92, 18.02], [9.92, 9.92, 20.25], [7.44, 7.44, 20.6], [9.92, 9.92, 23.32], [7.44, 7.44, 23.66], [4.94, 4.95, 25.83], [7.45, 4.98, 25.97], [4.96, 7.44, 25.81], [7.14, 7.51, 28.01], [4.82, 4.9, 28.43], [9.41, 8.49, 42.66], [0.54, 6.4, 42.65], [1.01, 0.5, 42.9], [2.0, 8.44, 41.88], [0.04, 0.02, 40.6], [7.93, 8.92, 40.6], [0.02, 7.45, 40.55], [2.0, 8.44, 39.52], [9.44, 8.44, 38.37], [0.52, 6.45, 38.37], [1.01, 0.5, 38.37], [2.0, 8.44, 37.26], [0.02, 0.01, 36.14], [7.95, 8.93, 36.14], [0.02, 7.44, 36.14], [2.0, 8.44, 35.06], [9.44, 8.43, 33.89], [0.52, 6.46, 33.89], [1.0, 0.52, 33.86], [1.98, 8.46, 32.77], [9.84, 9.9, 31.67], [7.94, 8.91, 31.71], [0.02, 7.44, 31.57], [1.98, 8.48, 30.73], [1.48, 4.52, 42.66], [2.52, 2.43, 42.65], [2.99, 6.45, 42.9], [3.99, 4.47, 41.88], [2.03, 5.97, 40.6], [-0.01, 4.95, 40.6], [2.0, 3.48, 40.55], [3.99, 4.47, 39.52], [1.5, 4.48, 38.37], [2.5, 2.48, 38.37], [2.99, 6.45, 38.37], [3.99, 4.47, 37.26], [2.0, 5.96, 36.14], [0.02, 4.96, 36.14], [2.0, 3.48, 36.14], [3.99, 4.47, 35.04], [1.52, 4.46, 33.88], [2.49, 2.5, 33.87], [3.0, 6.46, 33.91], [4.0, 4.47, 32.77], [2.02, 5.98, 31.71], [0.12, 4.99, 31.67], [2.04, 3.5, 31.5], [4.05, 4.53, 30.62], [5.45, 6.5, 42.66], [6.49, 4.41, 42.65], [6.96, 8.44, 42.9], [7.95, 6.45, 41.88], [5.99, 7.95, 40.6], [3.96, 6.94, 40.6], [5.97, 5.46, 40.55], [7.95, 6.45, 39.52], [5.47, 6.46, 38.37], [6.47, 4.46, 38.37], [6.96, 8.44, 38.37], [7.95, 6.45, 37.26], [5.97, 7.94, 36.14], [3.98, 6.95, 36.14], [5.97, 5.46, 36.14], [7.96, 6.45, 35.06], [5.48, 6.44, 33.89], [6.47, 4.47, 33.89], [6.96, 8.43, 33.91], [7.97, 6.43, 32.77], [5.94, 7.93, 31.7], [4.01, 6.96, 31.7], [5.98, 5.46, 31.6], [7.98, 6.41, 30.73], [7.43, 2.54, 42.66], [8.47, 0.45, 42.65], [8.94, 4.47, 42.9], [0.02, 2.49, 41.88], [7.98, 3.99, 40.6], [5.94, 2.97, 40.6], [7.95, 1.49, 40.55], [0.02, 2.49, 39.52], [7.45, 2.49, 38.37], [8.45, 0.5, 38.37], [8.94, 4.47, 38.37], [0.02, 2.49, 37.26], [7.96, 3.97, 36.14], [5.97, 2.98, 36.14], [7.95, 1.49, 36.14], [0.02, 2.49, 35.03], [7.46, 2.47, 33.87], [8.43, 0.51, 33.88], [8.95, 4.45, 33.86], [0.02, 2.49, 32.71], [7.88, 3.92, 31.64], [5.98, 2.98, 31.72], [7.91, 1.47, 31.5], [0.02, 2.48, 30.61], [3.46, 0.55, 42.66], [4.51, 8.38, 42.65], [4.98, 2.49, 42.9], [5.97, 0.5, 41.88], [4.01, 2.0, 40.6], [1.98, 0.99, 40.6], [3.99, 9.43, 40.55], [5.97, 0.5, 39.52], [3.49, 0.51, 38.37], [4.48, 8.43, 38.37], [4.98, 2.49, 38.37], [5.97, 0.5, 37.26], [3.99, 1.99, 36.14], [2.0, 1.0, 36.14], [3.99, 9.43, 36.14], [5.97, 0.5, 35.04], [3.49, 0.5, 33.9], [4.47, 8.44, 33.89], [4.98, 2.49, 33.91], [5.96, 0.5, 32.77], [3.97, 1.99, 31.72], [2.07, 1.05, 31.64], [3.97, 9.43, 31.6], [5.91, 0.44, 30.62]], "largest_force_eV_per_A": 0.066}, "notes_on_the_results": {"warnings": ["The Fermi level has reached r²SCAN's own conduction band, whose carriers hold it back, so the barriers are less sure. The edges are read just behind the relaxed atoms.", "A negative barrier's size isn't reliable, since the edges were corrected after the charge had settled, and the k-mesh misses the band's extremum. It means that there is little or no barrier, and that the other is about the gap.", "The joined cell has rearranged, moving an atom of S in Ba₂ZrS₄ by 1.6 Å, and another search could end elsewhere.", "The crystals have begun to react or mix, and the values include that. These atoms have lost at least half of their shortest bonds to their own crystal, and are bonded to the other: 2 S of Ba₂ZrS₄ (from Zr to Cr)."]}, "run_times": ["structure search with the learned potential PET-MAD and D3 (204 atoms): 591 s on 16 vCPUs (AMD EPYC).", "r²SCAN+rVV10 potentials and edges of a bulk crystal in our DFT code (7 atoms): 7 s on 16 vCPUs (AMD EPYC).", "HSE06 band edges of a bulk crystal in our DFT code (7 atoms): 10 s on 16 vCPUs (AMD EPYC).", "r²SCAN+rVV10 relaxation of a slab in our DFT code, 5 runs (84 to 204 atoms): 73 to 1,040 s each on 16 vCPUs (Intel Xeon).", "r²SCAN+rVV10 single point of a slab in our DFT code, 2 runs (204 atoms): 249 to 271 s each on 60 vCPUs (AMD EPYC).", "r²SCAN+rVV10 single point of a slab in our DFT code, 3 runs (84 to 120 atoms): 164 to 326 s each on 16 vCPUs (Intel Xeon)."]}